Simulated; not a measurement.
{"formula": "Y4Ru3Pt", "space_group": "Pmmm", "property": "plasma frequency and Fermi velocity", "method": {"name": "r²SCAN", "program": "The DFT code and BoltzTraP2 26.3.1", "known_error": "In our tests on 28 metals, its plasma frequencies missed the measured ones by 13% in the median and were mostly too high, most of all in the magnets Fe and FeSn, at 1.7 and 2.6 times the measured."}, "notes": ["BoltzTraP2 interpolated the bands from 1490 irreducible k-points. The sums over the Fermi surface are at 300 K, without spin–orbit coupling. The plasma frequency is Drude's, unscreened. All electrons are taken to have one mean free path λ, which isn't calculated. Correlations that make electrons heavier are left out."], "values": {"plasma_frequency_eV": 5.54, "rms_fermi_velocity_1e5_m_per_s": 7.02, "resistivity_times_mean_free_path_1e-16_ohm_m2": 11.6, "lowest_plasma_frequency_eV": 5.04, "highest_plasma_frequency_eV": 6.0, "resistivity_times_mean_free_path_along_best_axis_1e-16_ohm_m2": 9.94, "resistivity_times_mean_free_path_along_worst_axis_1e-16_ohm_m2": 13.7}, "structure": {"cell": {"a": 3.438, "b": 4.825, "c": 9.585}, "sites": [["Y", "1a", 0, 0, 0], ["Y", "1c", 0, 0, 0.5], ["Y", "2r", 0, 0.5, 0.244], ["Ru", "1f", 0.5, 0.5, 0], ["Ru", "2s", 0.5, 0, 0.2518], ["Pt", "1h", 0.5, 0.5, 0.5]], "relaxed_in": "r²SCAN", "starting_structure": "a guess, made by putting other elements into another crystal's structure, and relaxing or resizing it with learned potentials"}, "ground_state": {"method": "r²SCAN", "program": "dft", "energy_above_hull_meV_per_atom": 15, "magnetic_order": "none"}, "notes_on_the_results": {"notes": ["The plasma frequency is 6.00 eV along b, 5.53 along c and 5.04 along a, with a root mean square of 5.54. On their own k-mesh, these sums have 0.47 states per eV and atom at the Fermi level.", "The resistivity times λ is 9.94 × 10⁻¹⁶ Ω m² along b, 11.9 along c and 13.7 along a, with a harmonic mean of 11.6."]}, "run_times": {"this_property": ["r²SCAN single point with band energies (8 atoms, 288 k-points, bands at 92 k-points): 37 s on 4 vCPUs (Intel Xeon).", "r²SCAN single point with band energies, 6 runs (8 atoms, 288 k-points): from 11 s (bands at 225 k-points) to 37 s (bands at 1,490 k-points) on 16 vCPUs (Intel Xeon), summing to 2.1 min.", "BoltzTraP2, band interpolation and Boltzmann transport, 4 runs (8 atoms, 7 bands): from 9 s (92 irreducible k-points) to 18 s (1,490 irreducible k-points) on 4 vCPUs (AMD EPYC), summing to 46 s.", "Together these used 39 vCPU-minutes."]}}